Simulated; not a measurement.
{"property": "how strain changes a point defect's energies", "host": "silicon", "formula": "Si", "defect": "an interstitial F paired with an interstitial F", "symbol": "F_i–F_i", "method": "Plane-wave PAW DFT, in a supercell of 256 sites with one k-point away from Γ, Gaussian smearing of 0.01 eV and no symmetry, at 0 K and without vibrations, dispersion or spin–orbit coupling. Each charge starts from its own lowest site, structure and spin, which a search of many sites, rebonded shapes and random moves had found in r²SCAN and HSE06, without strain and with an older build. HSE06 relaxed the atoms to 0.005 eV/Å without strain, and to 0.01 at each strain of the series. DD-r²SCAN and r²SCAN each moved the atoms again, without strain. Each method has its own lattice and elastic constants, and its cutoff's middle is 510 eV in HSE06, 570 eV in DD-r²SCAN and 570 eV in r²SCAN. DD-r²SCAN is a dielectric-dependent global hybrid on r²SCAN, whose 8.5% of exact exchange is the inverse of r²SCAN's optical permittivity. G₀W₀ gives only the slope of the host's gap, on r²SCAN's orbitals and lattice and among 6×6×6 k-points, and warned that its gap or screening isn't converged. Each relaxed cell was searched for lower electronic states. A strained one starts from the unstrained structure and magnetic order, so another form may come lower under strain. Dipoles come from the stress less the perfect supercell's, averaged over the defect's own symmetry. Charged formation energies have Kumagai and Oba's correction, with r²SCAN's static permittivity and its slope in the strain. Their dipoles take the band edge's own slope, in place of the program's estimated offset.", "known_error": "Against measurements, and as a share of their mean size, HSE06 missed the volumes of 12 dopants in Si, Ge, GaAs and diamond by 20% on average, the pressure shifts of 16 levels in Si, Ge, GaAs and InP by 19%, and the traceless dipoles of 6 defects in Si and diamond by 26%, with every clear sign right. Most of those levels' shifts are largely the band's own. No other host was checked, and so no oxide or nitride.", "definitions": "Strain and stress are positive in tension. The conventional cell's a lies along x and its b in the plane of x and y, and tensors are listed as xx, yy, zz, yz, xz and xy. The elastic dipole is minus the formation energy's slope in the strain, with the atoms' chemical potentials fixed. The relaxation volume is that energy's slope in the pressure, where 1 Å³ is 6.24 meV/GPa. It's the crystal's change of volume at a fixed number of sites. An atom's listed neighbours are only its nearest, and may leave out bonds that are over about a tenth longer. A charged defect's values depend on where its electrons go, and have the Fermi level tied to the valence band's top unless they name the conduction band. Where a strain splits either edge, dipoles and slopes take its mean, while the series takes the highest valence state and the lowest conduction one. Under biaxial strain the crystal is a film on the named plane with a free face, and under uniaxial stress a bar along the named direction with free sides, both by linear elasticity. Slopes are for the printed orientation under each equivalent plane or direction. The series takes at each sign the one that lowers the energy most, as if the defect could turn. Each charge is oriented and turned by itself, so the difference of two charges' printed slopes needn't be a level's.", "notes": ["At the charge +2: In the search this pair lay above its separated parts at every Fermi level, so it isn't bound, and would last only while they can't move."], "host_crystal": {"space_group": "Fd-3m", "a_b_c_Å": {"HSE06": [5.439, 5.439, 5.439], "DD-r²SCAN": [5.438, 5.438, 5.438], "r²SCAN": [5.444, 5.444, 5.444]}, "volume_per_atom_Å3": {"HSE06": 20.11, "DD-r²SCAN": 20.1, "r²SCAN": 20.17}, "bulk_modulus_GPa": {"HSE06": 98, "DD-r²SCAN": 99, "r²SCAN": 97}, "elastic_constants_in_HSE06_GPa": {"C11": 169, "C12": 63, "C44": 81}, "band_gap_eV": {"HSE06": 1.14, "DD-r²SCAN": 1.13, "r²SCAN": 0.77}, "gap_under_pressure_meV_per_GPa": {"HSE06": -17.8, "DD-r²SCAN": -17.0, "r²SCAN": -17.7, "G₀W₀": -15.4}, "dipole_to_add_per_unit_charge_for_the_conduction_band_in_HSE06_eV": [-1.7, -1.7, -1.7, 0.0, 0.0, 0.0]}, "states": [{"charge": 2, "net_spin_μB": 0, "structure_in_HSE06": {"point_group_within_0.04_Å": "2", "in_words": "One F lies between the sites, with 2 Si at 1.77 Å. One F lies between the sites, with 2 Si at 1.76 to 1.77 Å. One Si has 1 F at 1.77 Å and 3 Si at 2.28 to 2.34 Å, and lies 0.63 Å from a site of Si, which in the perfect crystal has 4 neighbours at a mean 2.35 Å. In all, the count of empty sites is 0, and that of guests and atoms off their own sites 4. The host's other largest moves are Si by 0.50 Å and Si by 0.50 Å.", "nearest_atoms_Å": ["Si 0.18 1.31 0.50", "F 1.08 -0.05 1.18", "F 0.05 -1.08 -1.18", "Si -1.31 -0.18 -0.50", "Si 0.85 -2.18 -2.31", "Si 2.18 -0.85 2.31", "Si -0.93 2.36 2.19", "Si 1.88 2.28 -0.77"]}, "Bader_charges_and_volumes_in_HSE06": "F -0.97 e and 13.2 Å³; F -0.97 e and 13.2 Å³; Si -0.06 e and 19.8 Å³", "elastic_dipole_eV": {"HSE06": [15.9, 15.9, 16.1, 0.2, 0.2, -7.1], "DD-r²SCAN": [15.7, 15.7, 15.9, 0.2, 0.2, -7.2], "r²SCAN": [15.5, 15.5, 15.7, 0.2, 0.2, -7.1]}, "relaxation_volume_Å3": {"HSE06": 26.1, "DD-r²SCAN": 25.5, "r²SCAN": 25.8}, "relaxation_volume_with_the_Fermi_level_at_the_conduction_band_Å3": {"HSE06": 20.4, "DD-r²SCAN": 20.1, "r²SCAN": 20.1}, "slopes_of_the_formation_energy": {"meV_per_%_of_biaxial_strain": {"(0 0 1)": {"HSE06": -199, "DD-r²SCAN": -198, "r²SCAN": -195}, "(0 1 0), (1 0 0)": {"HSE06": -202, "DD-r²SCAN": -201, "r²SCAN": -198}}, "meV_per_%_of_strain_under_uniaxial_stress": {"[1 1 0]": {"HSE06": -17, "DD-r²SCAN": -16, "r²SCAN": -16}, "[1 -1 0]": {"HSE06": -169, "DD-r²SCAN": -169, "r²SCAN": -167}, "[1 0 -1], [0 1 -1]": {"HSE06": -92, "DD-r²SCAN": -91, "r²SCAN": -90}, "[0 1 1], [1 0 1]": {"HSE06": -97, "DD-r²SCAN": -96, "r²SCAN": -95}}}}, {"charge": 0, "net_spin_μB": 0, "structure_in_HSE06": {"point_group_within_0.04_Å": "2/m", "in_words": "One F lies between the sites, with 1 Si at 1.72 Å. A second has the same distances. The host's other largest moves are Si by 0.46 Å, Si by 0.46 Å, Si by 0.38 Å and Si by 0.38 Å.", "nearest_atoms_Å": ["F -0.51 -0.82 0.51", "F 0.51 0.82 -0.51", "Si -1.00 0.74 1.00", "Si 1.00 -0.74 -1.00", "Si 2.31 0.66 -2.30", "Si -2.31 -0.66 2.31"]}, "elastic_dipole_eV": {"HSE06": [12.5, 1.7, 12.5, 2.3, -10.8, -2.3], "DD-r²SCAN": [12.7, 1.5, 12.7, 2.4, -11.1, -2.4], "r²SCAN": [12.6, 1.6, 12.6, 2.4, -11.0, -2.4]}, "relaxation_volume_Å3": {"HSE06": 14.6, "DD-r²SCAN": 14.6, "r²SCAN": 14.7}, "slopes_of_the_formation_energy": {"meV_per_%_of_biaxial_strain": {"(0 0 1), (1 0 0)": {"HSE06": -49, "DD-r²SCAN": -49, "r²SCAN": -49}, "(0 1 0)": {"HSE06": -238, "DD-r²SCAN": -243, "r²SCAN": -240}}, "meV_per_%_of_strain_under_uniaxial_stress": {"[1 1 0], [0 1 -1]": {"HSE06": 2, "DD-r²SCAN": 3, "r²SCAN": 2}, "[1 -1 0], [0 1 1]": {"HSE06": -48, "DD-r²SCAN": -49, "r²SCAN": -48}, "[1 0 -1]": {"HSE06": -226, "DD-r²SCAN": -232, "r²SCAN": -229}, "[1 0 1]": {"HSE06": 3, "DD-r²SCAN": 5, "r²SCAN": 5}}}}], "levels": [{"transition": "(+2/0)", "notes": ["In DD-r²SCAN and r²SCAN it lies outside the gap."], "above_the_valence_band_eV": {"HSE06": 0.01, "DD-r²SCAN": -0.07, "r²SCAN": -0.26}, "growth_of_its_distance_from_the_valence_band_meV_per_GPa": {"HSE06": -36, "DD-r²SCAN": -34, "r²SCAN": -34}, "growth_of_its_distance_from_the_conduction_band_meV_per_GPa": {"HSE06": 18, "DD-r²SCAN": 17, "r²SCAN": 17}}], "agreement_of_the_methods": "Each of the defect's volumes and slopes has 3 methods. Of the 15 that aren't close to zero, they agree on every sign, and their range is a median 2% of the largest size. They agree on the order of the charges' volumes.", "series_in_HSE06": {"hydrostatic_pressure": {"volume_change_%": [-1.5, 0.0, 1.5], "pressure_GPa": [1.52, 0.0, -1.42], "band_gap_eV": [1.109, 1.136, 1.162], "charge_+2": {"change_in_formation_energy_meV": [243, 0, -236], "the_same_at_the_conduction_band_meV": [189, 0, -184], "mean_distance_from_F_to_its_2_nearest_Si_Å": [1.764, 1.767, 1.77]}, "charge_0": {"change_in_formation_energy_meV": [135, 0, -132], "mean_distance_from_F_to_its_1_nearest_Si_Å": [1.716, 1.717, 1.716]}, "(+2/0)_above_the_valence_band_eV": [-0.04, 0.014, 0.066], "notes": ["At -1.5%, (+2/0) lies in the valence band, so the charge +2 isn't stable in the gap there, though the supercell holds it."]}, "biaxial_strain_on_(0 0 1)_unless_another_is_named": {"strain_%": [-2.0, -1.0, 0.0, 1.0, 2.0], "stress_GPa": [-3.92, -1.9, 0.0, 1.8, 3.49], "volume_change_per_unit_strain": 1.26, "band_gap_eV": [0.89, 1.015, 1.136, 0.965, 0.8], "rise_of_the_valence_top_beyond_its_mean_slope_meV": [97, 46, 0, 86, 169], "what_spin–orbit_coupling_would_add_to_that_rise_meV": [0, 0, 0, -14, -15], "charge_+2": {"plane": ["(0 0 1)", "(0 0 1)", null, "(0 1 0)", "(0 1 0)"], "change_in_formation_energy_meV": [579, 288, 0, -32, -69], "the_same_at_the_conduction_band_meV": [87, 46, 0, -374, -741], "mean_distance_from_F_to_its_2_nearest_Si_Å": [1.763, 1.765, 1.767, 1.77, 1.773]}, "charge_0": {"plane": ["(0 0 1)", "(0 0 1)", null, "(0 1 0)", "(0 1 0)"], "change_in_formation_energy_meV": [95, 48, 0, -238, -475], "mean_distance_from_F_to_its_1_nearest_Si_Å": [1.704, 1.711, 1.717, 1.706, 1.698]}, "(+2/0)_above_the_valence_band_eV": [-0.227, -0.105, 0.014, -0.089, -0.189], "notes": ["At -2%, -1%, +1% and +2%, (+2/0) lies in the valence band, so the charge +2 isn't stable in the gap there, though the supercell holds it."]}, "uniaxial_stress_along_[1 1 0]_unless_another_is_named": {"strain_%": [-1.0, 0.0, 1.0], "stress_GPa": [-1.76, 0.0, 1.7], "volume_change_per_unit_strain": 0.59, "band_gap_eV": [1.027, 1.136, 1.048], "rise_of_the_valence_top_beyond_its_mean_slope_meV": [74, 0, 40], "what_spin–orbit_coupling_would_add_to_that_rise_meV": [-13, 0, -5], "charge_+2": {"direction": ["[1 1 0]", null, "[1 -1 0]"], "change_in_formation_energy_meV": [164, 0, -92], "the_same_at_the_conduction_band_meV": [-54, 0, -268], "mean_distance_from_F_to_its_2_nearest_Si_Å": [1.768, 1.767, 1.769]}, "charge_0": {"direction": ["[1 0 1]", null, "[1 0 -1]"], "change_in_formation_energy_meV": [-5, 0, -226], "mean_distance_from_F_to_its_1_nearest_Si_Å": [1.713, 1.717, 1.704]}, "(+2/0)_above_the_valence_band_eV": [-0.07, 0.014, -0.053], "notes": ["At -1% and +1%, (+2/0) lies in the valence band, so the charge +2 isn't stable in the gap there, though the supercell holds it."]}}, "run_times": ["HSE06 relaxation and search for lower states of the perfect supercell, in the DFT code (256 atoms): 48 s on one H200.", "HSE06 relaxation and search for lower states, in the DFT code (258 atoms): 52 s on one H200.", "HSE06 relaxations and searches for lower states under strain of the perfect supercell, in the DFT code, 7 runs (256 atoms): 78 to 147 s each on one H200.", "HSE06 relaxations and searches for lower states under strain, in the DFT code (258 atoms): 358 s on one H200.", "HSE06 relaxation and search for lower states, in the DFT code (258 atoms): 53 s on one H100.", "HSE06 relaxations and searches for lower states under strain, in the DFT code (258 atoms): 377 s on one H100.", "DD-r²SCAN relaxation and search for lower states of the perfect supercell, in the DFT code (256 atoms): 62 s on one H200.", "DD-r²SCAN relaxation and search for lower states, in the DFT code, 2 runs (258 atoms): 59 to 65 s each on one H200.", "r²SCAN relaxation and search for lower states of the perfect supercell, in the DFT code (256 atoms): 229 s on 16 vCPUs (AMD EPYC).", "r²SCAN relaxation and search for lower states, in the DFT code, 2 runs (258 atoms): 155 to 197 s each on 16 vCPUs (AMD EPYC)."]}